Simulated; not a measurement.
{"reaction": "Sn(CH3)4 + GeH2 → Sn(GeH2CH3)(CH3)3", "what": "Insertion in the gas: GeH2 inserts into the Sn–CH3 bond.", "about": "One reaction of two uncharged molecules in the gas. The first is a precursor for atomic layer or chemical vapour deposition, a fragment of one or the product of its earlier exchanges, and the other a co-reactant, etchant, by-product or radical that it may meet. Such reactions run where doses overlap, and are only analogues of those on a surface. The reaction was listed by rule, so the same pair may react faster in another way, and its molecules may never have been made. Each is taken as a monomer, though some, such as BH3 and many of Al's, dimerise. Formulas show which atoms are joined, and no multiple bonds.", "method": {"program": "PySCF 2.15.1, in Gaussian basis sets with density fitting. Elements beyond Kr have scalar-relativistic core potentials, and lighter ones no relativity.", "search": "The learned potential OrbMol-v2 searched each molecule's shapes, conformers and spins. It sought the path from random guesses with the bonds half made, and by drawing the free molecules together, and followed each saddle down on both sides. Isomers of one complex are taken to interconvert freely.", "structures": "The lowest few forms of each molecule and the lowest path's saddles were relaxed in ωB97X-D3(BJ), in def2-TZVP with def2-SVP on C and H. So were that path's intermediates, and the reactants' complex and the deepest one where the potential binds them by over 34 kJ/mol, in one whole spin. That functional also gave the harmonic vibrations (by finite differences), the dipoles, the Mayer bond orders and the Hirshfeld charges, whose free atoms are spherical, spin-restricted Hartree–Fock ones.", "energies": "Single points on those structures in def2-TZVPD, with no counterpoise correction. ωB97M-V is the main method, and each molecule has the spin that is lowest in it. Open shells are unrestricted, and so is a singlet saddle, pair's complex or molecule with a partly filled d shell, where ωB97X-D3(BJ) finds that lower. Those states were tested for stability only in that functional, from which the others start. The d⁰ molecules of Cr, Ru and Os were tested too, unless a doubt says otherwise, but are taken as open shells only where all four functionals prefer that by 8 kJ/mol or more, since exact exchange favours it. Other singlet molecules are restricted and untested. r²SCAN has no exact exchange, and usually puts barriers too low. Spin–orbit coupling is left out, but for the levels of free O, OH and halogen atoms, which are from separate first-order PBE0 runs in our DFT code.", "CCSD(T)": "On restricted Hartree–Fock orbitals with a frozen core, in def2-TZVPP, plus MP2's change on going to def2-QZVPP. It isn't extrapolated to a complete basis. Transition metals' outer s and p shells, and the d shells of Ga to Br and In to I, are correlated in these valence bases with no counterpoise correction, which overbinds their saddles and complexes (by up to 26 kJ/mol, or 39%, in a few tests in MP2).", "thermal_terms": "Ideal gases at 1 bar, of rigid rotors with unscaled harmonic vibrations, each in one conformer. The entropy of modes under about 100 cm⁻¹ is damped by Grimme's formula. All the methods share these terms.", "rates": "Transition-state theory from the free reactants over each saddle, with Eckart's tunnelling. That is in series with their meeting, as hard spheres 5 Å across, and with the products' parting, by detailed balance with such a meeting (or for a single product, with its falling apart at kT/h). They're forward rates, in the limit of high pressure, with any complex in a steady state. An error of 10 kJ/mol changes one eightfold at 300 °C. The shared entropies' error can be tenfold too, and isn't in the spread."}, "known_errors": ["Against measurements on small molecules, ωB97M-V missed three of our five marks. Its reaction enthalpies are off by 7 kJ/mol on average (8%) in 27 cases with no transition metal, which passed, and by 20 (24%) in 14 with one, which missed. Its 16 rates of abstraction are off threefold on average, which passed. Its 12 other rates are off twentyfold, and their changes between like cases by 106%, which missed. The worst are its only two of transition metals: Ti(NMe2)4 with NH3 is ten million times too slow, for no known reason, and Fe(CO)4 with H2, which changes spin, 20,000 times too fast. Its 20 activation energies are off by 7 kJ/mol (42%), which missed. In that order CCSD(T), which lacks that Ti case, is off by 6%, 16%, elevenfold, eightfold and 21%. Four more cases have no calculated rate. Nearly all the rates are of silanes and germanes, and none is of Mo, W, Ru, Rh or Ir, nor of an exchange between centres, a silylation, an addition to an oxo or a transfer of O.", "In 47 random cases with a rate, most of them small, a separate search from other random starts gave one over ten times higher in 1 (2%), by 300,000 times, and over ten times lower in 2.", "DFT refines only the potential's lowest saddle for a stage, unless that fails. "], "molecules": {"Sn(CH3)4": {"spin": "singlet", "reacting_bonds": ["Sn–C 2.14 Å, order 1.02"], "charges_e": ["Sn +0.52"], "dipole_D": 0.0, "symmetry_number": 12}, "GeH2": {"spin": "singlet", "dipole_D": 0.05, "symmetry_number": 2}, "Sn(GeH2CH3)(CH3)3": {"spin": "singlet", "reacting_bonds": ["Sn–Ge 2.57 Å, order 0.89", "Ge–C 1.96 Å, order 1.06"], "charges_e": ["Sn +0.41", "Ge +0.17"], "dipole_D": 0.76, "symmetry_number": 1}}, "the_parted_bond_in_the_product": "Sn–C 3.74 Å, order 0.00", "reaction_enthalpy_at_298_K_kJ_mol": {"ωB97M-V": -193.3, "PW6B95-D3(BJ)": -199.0, "PBE0-D3(BJ)": -215.3, "r²SCAN-D4": -217.8, "CCSD(T)": -205.4, "range": "24.5 kJ/mol, 12% of their mean size", "signs": "agree"}, "of_which_zero_point_kJ_mol": 15.6, "reaction_entropy_at_298_K_J_mol_K": -137.7, "ωB97M-V_reaction_free_energy_at_1_bar_kJ_mol": {"100 °C": -141.3, "200 °C": -126.8, "300 °C": -112.2, "400 °C": -97.7}, "paths": [{"whole_spin": "singlet", "tries": 128, "path": "The lowest found. A lower one may exist.", "stages": [{"saddle_between": "the reactants' complex and the product, by descents on the potential, whose saddle is like this one", "imaginary_mode_cm-1": "212i", "enthalpy_over_the_free_reactants_at_298_K_kJ_mol": {"ωB97M-V": 11.6, "PW6B95-D3(BJ)": -0.1, "PBE0-D3(BJ)": -8.3, "r²SCAN-D4": -17.7, "CCSD(T)": 1.8, "range": "29.3 kJ/mol, of values near zero", "signs": "differ"}, "of_which_zero_point_kJ_mol": 10.5, "entropy_at_298_K_J_mol_K": -156.4, "parting": ["Sn–C 2.39 Å, order 0.58"], "forming": ["Sn–Ge 2.71 Å, order 0.54", "Ge–C 2.39 Å, order 0.53"], "charge_on_the_first_reactants_atoms_e": 0.12, "structure_Å": "Sn 0.00 0.00 0.00; C -0.56 1.44 -1.46; H -1.45 1.09 -2.00; H 0.26 1.59 -2.19; H -0.80 2.39 -0.98; C -1.44 -1.90 0.23; H -0.65 -2.46 0.74; H -1.41 -2.08 -0.85; H -2.40 -2.30 0.59; C 1.00 0.64 1.77; H 0.78 -0.06 2.59; H 2.09 0.67 1.61; H 0.64 1.64 2.06; C 1.37 -1.33 -0.99; H 0.92 -1.75 -1.90; H 2.27 -0.76 -1.27; H 1.67 -2.16 -0.33; Ge -2.44 0.06 1.18; H -3.72 -0.28 0.34; H -2.72 -0.79 2.46"}]}], "rates": {"°C": [100, 200, 300, 400], "log10_rate_constant_cm3_per_molecule_and_s": {"ωB97M-V": [-16.2, -15.6, -15.2, -14.9], "PW6B95-D3(BJ)": [-14.5, -14.3, -14.2, -14.0], "PBE0-D3(BJ)": [-13.4, -13.4, -13.4, -13.4], "r²SCAN-D4": [-12.1, -12.4, -12.6, -12.7], "CCSD(T)": [-14.8, -14.6, -14.4, -14.2], "range": [4.1, 3.2, 2.6, 2.2]}, "ωB97M-V_log10_chance_per_collision": [-6.7, -6.2, -5.8, -5.5], "ωB97M-V_limited_at_300_°C_by": "a saddle", "ωB97M-V_tunnelling_factor_at_the_highest_saddle": [1.0, 1.0, 1.0, 1.0]}, "doubts": ["A single product has to lose its energy in collisions, so at a reactor's low pressure the rate can be far lower, or the product may fall apart in another way."], "run_times": ["search over shapes, conformers and spins, with the learned potential OrbMol-v2, 3 runs (3 to 20 atoms): 9 to 50 s each on 4 vCPUs (AMD EPYC, Intel Xeon).", "ωB97X-D3(BJ) relaxations and vibrations, and single points in four functionals, in PySCF, 2 runs (17 to 20 atoms): 384 to 1,256 s each on 8 vCPUs (AMD EPYC).", "ωB97X-D3(BJ) relaxations and vibrations, and single points in four functionals, in PySCF (3 atoms): 19 s on 4 vCPUs (AMD EPYC).", "search for a reaction's path, with the learned potential OrbMol-v2, 2 runs (20 atoms): 474 to 512 s each on 16 vCPUs (AMD EPYC).", "ωB97X-D3(BJ) saddle search and vibrations, and single points in four functionals, in PySCF (20 atoms): 1,512 s on 8 vCPUs (AMD EPYC).", "CCSD(T) in a triple-zeta basis, and MP2 in that and a quadruple-zeta one, in PySCF, 2 runs (20 atoms): 2,543 to 2,848 s each on 32 vCPUs (AMD EPYC, Intel Xeon).", "CCSD(T) in a triple-zeta basis, and MP2 in that and a quadruple-zeta one, in PySCF (17 atoms): 1,463 s on 16 vCPUs (AMD EPYC).", "CCSD(T) in a triple-zeta basis, and MP2 in that and a quadruple-zeta one, in PySCF (3 atoms): 7 s on 4 vCPUs (AMD EPYC)."]}